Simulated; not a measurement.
{"property": "nucleation of a metal on a surface: a small cluster, flat against heaped", "metal": "In", "atoms": 3, "substrate": "TiN(111), with a full layer of O in the places of the next N", "series": ["In clusters on TiN(111), with a full layer of O in the places of the next N, by the number of atoms", "Clusters of 3 atoms on TiN(111), with a full layer of O in the places of the next N, by the metal", "Clusters of 3 In atoms, by the substrate"], "slab": "The slab was cut from the bulk crystal, with 7 atomic layers, of which 4 are Ti. The lowest 3 are held at the bulk's places. A held layer of O covers its back. Its cell has 108 atoms. The full, ordered layer is an idealised ending.", "method": "Plane-wave PAW DFT, with a dipole correction, a 3×3 k-mesh and 0.15 eV of Gaussian smearing, from which the energies are extrapolated to none. r²SCAN+rVV10 (cutoff 570 eV) chose the structures. RPBE (510 eV) and PBEsol (510 eV) relaxed those again wherever they give a value, with no wider search. All are on r²SCAN+rVV10's lattice. In the DFT code each final energy had a search for lower electronic states with collinear spins, which doesn't try every magnetic order. There is no spin–orbit, zero-point or thermal term, and no vibrations were calculated. The free atom is in each method's lowest state, which needn't be the real atom's.", "search": "The learned potentials PET-MAD-S v1.6.0 and PET-OMat-S v1.0.0 (with D3) and a third one relaxed 370 random, grown and altered starts, and any that split or came within 4.3 Å of its periodic image was dropped. r²SCAN+rVV10 at 450 eV on a 2×2 k-mesh shifted off Γ began to relax 12 of their low structures, and went on with 8, of which 4 had the full settings. A potential also chose some of the relaxations' steps, but every structure here ends on DFT's own forces (at most 0.06 eV/Å, or 0.08 in the other relaxed methods).", "definitions": "A cluster is heaped if an atom sits on top of others, or stands over 1.2 Å above one and clearly further from the slab, so an upright one counts. Any other is called flat, and can be tilted, puckered or even three-dimensional. Either may be a saddle. One under which a bond of the slab has parted counts apart, as reacted. Reactions, alloying and defects weren't searched for. But for their difference, the energies are of the lower of flat and heaped, and a positive binding is a gain.", "known_errors": "This method missed our own marks against measurements. In r²SCAN+rVV10, dimers' binding on metals had a median error of 47% (0.09 eV; always guessing the measured median gives 34%), too strong in 6 of 14, with the right sign in 10 of 11 changes over 0.1 eV. Lone atoms' binding, nearly all on metals, had a median error of 26% (0.53 eV; always guessing the measured median gives 15%), too strong in 21 of 26, with the right sign in 48 of 62 changes over 0.1 eV. Whether the flat cluster of six is the lower gave the observed wetting in 50 of 59 pairs, and wrongly said 'wets' in 9 and 'does not wet' in 0, while guessing that metals alone are wetted gets 50. No nitride, silica or passivated face was among these. A search of twice the effort from another seed, on 25 random pairs of this sort, ended over 0.1 eV lower for 8 of 129 structures and as much higher for 1 (by at most 1.2 eV, or 11% of that one's binding against free atoms). It found 6 forms that the first hadn't, and missed 3. With a denser mesh (and a metal one layer thicker) or a wider sheet, the binding per atom of 12 clusters of four against free atoms moved by at most 0.09 eV (2%). Heaped less flat moved by at most 0.11 eV (10% of its mean size), but for one case whose new search missed the lowest heap, by 2.0 eV.", "energies_eV": {"heaped less flat, for the whole cluster (positive if flat is lower)": {"r²SCAN+rVV10": 1.22, "PBEsol": 1.06}, "binding per atom, against lone adatoms": {"r²SCAN+rVV10": -0.18, "PBEsol": -0.19}, "binding of the last atom, against a lone adatom": {"r²SCAN+rVV10": -0.31, "PBEsol": -0.31}, "binding per atom, against free atoms": {"r²SCAN+rVV10": 2.58, "PBEsol": 2.55}}, "agreement_on_the_sign": {"heaped less flat, for the whole cluster (positive if flat is lower)": "all 2 methods agree", "binding per atom, against lone adatoms": "all 2 methods agree"}, "changes_of_form": ["In RPBE the flat cluster fell apart."], "structures_in_r²SCAN+rVV10": {"surface_cell_ang": [[10.35, 0.0], [-5.17, 8.96]], "flat": {"shape": "planar", "raised_atoms": 0, "distances_between_neighbours_ang": [3.83, 3.83, 3.85], "each_atom's_nearest_in_the_slab_ang": ["O 2.34, O 2.35", "O 2.35, O 2.35", "O 2.34, O 2.35"], "heights_over_the_clean_slab's_highest_atom_but_H_ang": [1.92, 1.92, 1.92], "largest_move_of_a_slab_atom_but_H_ang": 0.14, "bader_charge_e": 2.35, "atoms'_Hirshfeld_moments_muB": [0.0, 0.0, 0.0], "moment_of_the_cell_muB": 0.0, "work_function_eV": 3.87, "binding_within_the_cluster_lifted_off_and_frozen_eV": 2.22, "binding_of_that_frozen_cluster_to_the_slab_eV": 5.53, "distance_to_its_periodic_image_ang": 7.3, "atoms_from_its_middle_ang": ["In -1.11 1.92 0.00", "In -1.10 -1.91 0.00", "In 2.22 0.00 0.00"], "nearest_slab_atoms_ang": ["O 2.57 1.43 -1.82", "O -2.53 1.50 -1.82", "O -0.04 2.94 -1.82", "O -2.53 -1.51 -1.82", "O -0.04 -2.95 -1.82", "O 2.57 -1.44 -1.82", "O 0.00 -0.01 -1.78", "Ti -1.75 3.02 -2.94", "Ti 3.49 -0.01 -2.94", "Ti -1.75 -3.03 -2.94"]}, "heaped": {"shape": "planar", "raised_atoms": 1, "distances_between_neighbours_ang": [3.1, 3.1, 3.41], "each_atom's_nearest_in_the_slab_ang": ["O 2.19, O 2.25, O 2.47", "O 2.19, O 2.25, O 2.47", "O 4.23"], "heights_over_the_clean_slab's_highest_atom_but_H_ang": [1.71, 1.71, 4.3], "largest_move_of_a_slab_atom_but_H_ang": 0.17, "bader_charge_e": 2.14, "atoms'_Hirshfeld_moments_muB": [0.0, 0.0, 0.0], "moment_of_the_cell_muB": 0.0, "work_function_eV": 3.18, "binding_within_the_cluster_lifted_off_and_frozen_eV": 3.06, "binding_of_that_frozen_cluster_to_the_slab_eV": 3.47, "distance_to_its_periodic_image_ang": 7.6, "atoms_from_its_middle_ang": ["In 1.48 0.84 -0.86", "In -1.47 -0.86 -0.86", "In -0.01 0.03 1.73"], "nearest_slab_atoms_ang": ["O 2.09 2.22 -2.45", "O -2.97 -0.70 -2.45", "O 2.09 -0.62 -2.47", "O -0.51 -2.12 -2.47", "O -0.43 0.74 -2.42", "Ti 3.04 0.80 -3.62", "Ti -2.21 -2.23 -3.62", "Ti -2.19 0.83 -3.58", "Ti 0.37 2.31 -3.58", "Ti 0.41 -0.71 -3.63"]}}, "lone_adatom": {"binding_against_the_free_atom_eV": {"r²SCAN+rVV10": 2.77, "RPBE": 2.19, "PBEsol": 2.73}, "in_r²SCAN+rVV10": {"each_atom's_nearest_in_the_slab_ang": ["O 2.50, O 2.50, O 2.51"], "heights_over_the_clean_slab's_highest_atom_but_H_ang": [1.93], "largest_move_of_a_slab_atom_but_H_ang": 0.09, "bader_charge_e": 0.84, "atoms'_Hirshfeld_moments_muB": [0.0], "moment_of_the_cell_muB": 0.0, "work_function_eV": 4.7}}, "free_atom's_unpaired_electrons": {"r²SCAN+rVV10": 1.0, "RPBE": 1.0, "PBEsol": 1.0}, "clean_slab_in_r²SCAN+rVV10": {"work_function_eV": 5.64}, "other_runs": "Those of the lone adatom, the clean slab and the other references are in this pair's record of two atoms, and each smaller cluster's in its own.", "run_times": ["relaxations with a learned potential, and not DFT, 4 runs (111 atoms): 1 to 16 s each on one shared H100.", "search for a cluster's structures on the learned potential PET-MAD-S v1.6.0 (111 atoms): 423 s on 8 vCPUs (Intel Xeon).", "search for a cluster's structures on the learned potential PET-OMat-S v1.0.0 (111 atoms): 474 s on 8 vCPUs (AMD EPYC).", "r²SCAN+rVV10 points of a first look at a cluster, in the DFT code, 3 runs (111 atoms): 83 to 147 s each on 8 vCPUs (AMD EPYC 9755, Intel Xeon).", "r²SCAN+rVV10 points of a first look at a cluster (first steps chosen on PET-MAD-S v1.6.0, corrected to them), in the DFT code, 8 runs (111 atoms): 99 to 247 s each on 8 vCPUs (AMD EPYC, AMD EPYC 9755, Intel Xeon).", "r²SCAN+rVV10 points of a first look at a cluster (first steps chosen on PET-OMat-S v1.0.0, corrected to them), in the DFT code (111 atoms): 96 s on 8 vCPUs (AMD EPYC 9755).", "r²SCAN+rVV10 points that relax a cluster (first steps chosen on PET-MAD-S v1.6.0, corrected to them), in the DFT code (111 atoms): 57 s on 8 vCPUs (AMD EPYC 9755).", "r²SCAN+rVV10 points that relax a cluster, with the search for lower states, in the DFT code (111 atoms): 410 s on 32 vCPUs (AMD EPYC).", "r²SCAN+rVV10 points that relax a cluster, with the search for lower states (first steps chosen on PET-MAD-S v1.6.0, corrected to them), in the DFT code, 3 runs (111 atoms): 594 to 679 s each on 32 vCPUs (AMD EPYC 9755).", "RPBE points that relax a cluster, with the search for lower states, in the DFT code (111 atoms): 423 s on 32 vCPUs (Intel Xeon).", "PBEsol points that relax a cluster, with the search for lower states, in the DFT code (111 atoms): 239 s on 32 vCPUs (AMD EPYC).", "r²SCAN+rVV10 single points of a cluster lifted off its slab, with the search for lower states, in the DFT code, 2 runs (3 atoms): 129 to 338 s each on 8 vCPUs (AMD EPYC 9755).", "RPBE points that relax a cluster, with the search for lower states (first steps chosen on PET-MAD-S v1.6.0, corrected to them), in the DFT code (111 atoms): 332 s on 32 vCPUs (AMD EPYC).", "PBEsol points that relax a cluster, with the search for lower states (first steps chosen on PET-MAD-S v1.6.0, corrected to them), in the DFT code (111 atoms): 236 s on 32 vCPUs (AMD EPYC)."]}